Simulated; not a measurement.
{"formula": "LaCuGa", "space_group": "C2/m", "property": "orbital make-up of the electronic states", "method": {"name": "r²SCAN, with Löwdin's projections of the states", "program": "our DFT code", "known_error": "In our tests on 61 crystals, our DFT code and VASP agreed within 0.05 eV on a centre and 1 point on a share nine times in ten, but another choice of orbitals often changes a share by 10 to 60% of itself, and typically moves a centre by 0.1 eV, or by 0.3 for an early metal's d and 0.7 for a metal's p."}, "notes": ["Our DFT code projects the states on free atoms' orbitals, made orthogonal by Löwdin's method, and our own script averages over energy, so counts and shares are approximate.", "A shell's centre is the mean energy of the middle 80% of its filled states, over all its element's atoms, and its marks are the means around their 10% and 90% points. Its count includes its share of the bonds, so a formally empty shell has one too.", "Energies are from the Fermi level, and states are counted down to −12 eV, or −17 for La 5d, Ga 4s and Ga 4p. A shell may have gaps between its marks, so its centre is a mean and needn't be a level. Weight in a distant band can pull a mark far out, and the centre too.", "Densities of states are of both spins, and are converged to about 5%, except beside narrow peaks and in dips. Those at the Fermi level are averaged over about 0.1 eV, so beside a steep edge they take in its tail.", "The rest of the states lies in shells that aren't named, such as most elements' outer s, or in no orbital, as between the atoms. Most metals' empty p shells aren't projected on, so their neighbours' counts and shares take in part of that weight.", "The d shell of La is wide enough to take in part of the neighbours' states, so its weight in the filled states and at the Fermi level can be too high.", "The f shell of La is empty in the free atom, so its count is mixed in from other states, and its weight in the filled states and at the Fermi level depends much on the projection."], "structure": {"cell": {"a": 10.393, "b": 4.491, "c": 7.57, "beta": 132.98}, "sites": [["La", "4i", 0.0339, 0, 0.296], ["Cu", "4i", 0.3275, 0, 0.2766], ["Ga", "4i", 0.3375, 0, 0.8898]], "relaxed_in": "r²SCAN", "starting_structure": "a guess, made by putting other elements into another crystal's structure, and relaxing or resizing it with learned potentials"}, "values": {"filled_shells": {"La 5d": {"electrons_per_atom": 2.3, "centre_eV": -2.12, "lower_mark_eV": -5.8, "upper_mark_eV": -0.3}, "La 4f": {"electrons_per_atom": 0.2, "centre_eV": -1.47, "lower_mark_eV": -3.8, "upper_mark_eV": -0.2}, "Cu 3d": {"electrons_per_atom": 9.7, "centre_eV": -2.97, "lower_mark_eV": -3.4, "upper_mark_eV": -2.4}, "Ga 4s": {"electrons_per_atom": 1.2, "centre_eV": -6.22, "lower_mark_eV": -7.7, "upper_mark_eV": -2.3}, "Ga 4p": {"electrons_per_atom": 2.3, "centre_eV": -1.99, "lower_mark_eV": -5.2, "upper_mark_eV": -0.3}}, "states_at_the_fermi_level_per_eV_per_atom": 0.63, "mean_states_per_eV_per_atom_in_ranges_from_the_fermi_level": {"−1.5 to 0 eV": 0.67, "−0.3 to 0 eV": 0.71, "0 to 0.3 eV": 0.66, "0 to 1.5 eV": 0.59}, "shares_at_the_fermi_level_percent": {"La 5d": 45, "Ga 4p": 32, "Cu 3d": 6, "La 4f": 5, "Ga 4s": 1, "the rest": 11}, "states_at_the_fermi_level_per_eV_per_atom_of_its_element": {"La 5d": 0.84, "La 4f": 0.1, "Cu 3d": 0.11, "Ga 4s": 0.027, "Ga 4p": 0.61}}, "ground_state": {"method": "r²SCAN", "program": "our DFT code", "energy_above_hull_meV_per_atom": 29, "magnetic_order": "none"}, "notes_on_the_results": {"notes": ["Within 1.5 eV of the Fermi level the density of states, per eV and atom and averaged over about 0.1 eV, is highest (0.80) at +0.95 eV. Within 1.5 eV of the Fermi level it is lowest (0.30) at +0.50 eV."]}, "run_times": {"this_property": ["Our DFT code, r²SCAN single point with density of states (6 atoms, 9×9×9 k-mesh, 17×17×17 k-mesh for the density of states): 43 s on 16 vCPUs (AMD EPYC)."]}}